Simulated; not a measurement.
{"property": "nucleation of a metal on a surface: a small cluster", "metal": "Co", "atoms": 2, "substrate": "Si(100)-(2×1), with one NH₂ and one H on each dimer, and every NH₂ on the same side of the row", "series": ["Co clusters on Si(100)-(2×1), with one NH₂ and one H on each dimer, and every NH₂ on the same side of the row, by the number of atoms", "Clusters of 2 atoms on Si(100)-(2×1), with one NH₂ and one H on each dimer, and every NH₂ on the same side of the row, by the metal", "Clusters of 2 Co atoms, by the substrate"], "slab": "The slab was cut from the bulk crystal, with 7 atomic layers and an H-capped back. The lowest 2 layers and their H are held. The top's arrangement is the lowest in DFT of several that annealing with the learned potential PET-MAD-S proposed. Its cell has 88 atoms.", "method": "Plane-wave PAW DFT, with a dipole correction, a 2×2 k-mesh shifted off Γ and 0.03 eV of Gaussian smearing, from which the energies are extrapolated to none. r²SCAN+rVV10 (cutoff 510 eV) chose the structures. PBEsol (510 eV) and rev-vdW-DF2 (510 eV) relaxed those again wherever they give a value, with no wider search. All are on r²SCAN+rVV10's lattice. HSE06+D3(BJ) (510 eV) gives single points on r²SCAN+rVV10's structures. In the DFT code each final energy had a search for lower electronic states with collinear spins, which doesn't try every magnetic order. There is no spin–orbit, zero-point or thermal term, and no vibrations were calculated. The free atom is in each method's lowest state, which needn't be the real atom's.", "search": "The learned potentials PET-MAD-S v1.6.0 and PET-OMat-S v1.0.0 (with D3) and a third one relaxed 430 random, grown and altered starts, and any that split or came within 4.3 Å of its periodic image was dropped. r²SCAN+rVV10 at 450 eV on a 1×1 k-mesh shifted off Γ began to relax 8 of their low structures, and went on with 1, of which 1 had the full settings. A potential also chose some of the relaxations' steps, but every structure here ends on DFT's own forces (at most 0.06 eV/Å, or 0.08 in the other relaxed methods).", "definitions": "On the learned potentials most of this metal's clusters break bonds of this surface, so flat and heaped ones aren't compared. The energies are of the lowest structure that was met by relaxing clusters onto the surface, and include any reaction, so the binding against free atoms is only a lower bound. A positive binding is a gain.", "known_errors": "This method missed our own marks against measurements. In r²SCAN+rVV10, dimers' binding on metals had a median error of 47% (0.09 eV; always guessing the measured median gives 34%), too strong in 6 of 14, with the right sign in 10 of 11 changes over 0.1 eV. Lone atoms' binding, nearly all on metals, had a median error of 26% (0.53 eV; always guessing the measured median gives 15%), too strong in 21 of 26, with the right sign in 48 of 62 changes over 0.1 eV. Whether the flat cluster of six is the lower gave the observed wetting in 50 of 59 pairs, and wrongly said 'wets' in 9 and 'does not wet' in 0, while guessing that metals alone are wetted gets 50. No nitride, silica or passivated face was among these. A search of twice the effort from another seed, on 5 random pairs of this sort, ended over 0.1 eV lower for 3 of 10 structures and as much higher for 1 (by at most 0.6 eV, or 4% of that one's binding against free atoms).", "doubts": ["Some of these results are doubtful; see the notes after them."], "energies_eV": {"energy per atom over the bulk metal": {"r²SCAN+rVV10": 1.19, "PBEsol": 0.93, "rev-vdW-DF2": 1.17}, "binding per atom, against free atoms": {"r²SCAN+rVV10": 3.71, "PBEsol": 4.89, "rev-vdW-DF2": 4.0, "HSE06+D3(BJ)": 2.54}}, "structures_in_r²SCAN+rVV10": {"surface_cell_ang": [[10.87, 0.0], [0.0, 10.87]], "lowest": {"shape": "a line", "raised_atoms": 0, "distances_between_neighbours_ang": [2.63], "each_atom's_nearest_in_the_slab_ang": ["N 2.04, N 2.04, Si 2.24", "Si 2.19, Si 2.21, Si 2.21, Si 2.28, Si 2.29, Si 2.37"], "heights_over_the_clean_slab's_highest_atom_but_H_ang": [-0.69, -2.12], "largest_move_of_a_slab_atom_but_H_ang": 0.29, "bader_charge_e": -0.46, "atoms'_Hirshfeld_moments_muB": [1.6, 0.2], "moment_of_the_cell_muB": 2.0, "highest_filled_and_lowest_empty_level_on_the_mesh_from_the_vacuum_eV": [-3.27, -2.58], "binding_within_the_cluster_lifted_off_and_frozen_eV": 1.61, "binding_of_that_frozen_cluster_to_the_slab_eV": 5.8, "distance_to_its_periodic_image_ang": 9.5, "atoms_from_its_middle_ang": ["Co -0.79 0.77 0.71", "Co 0.79 -0.77 -0.71"], "nearest_slab_atoms_ang": ["N -1.87 -0.77 1.48", "N 0.73 1.90 1.47", "Si 2.26 -2.24 -1.41", "Si 0.79 -0.78 -2.92", "Si -0.68 0.68 -1.52", "Si 1.30 1.39 -0.19", "Si -1.37 -1.31 -0.19", "Si 3.06 -0.40 -0.17", "Si 0.42 -3.06 -0.17", "H 1.23 1.51 2.26", "H -1.46 -1.30 2.24", "H 0.60 2.90 1.63", "H -2.87 -0.69 1.65", "H 3.55 -0.68 1.22", "H 0.70 -3.55 1.22"]}}, "states_in_HSE06+D3(BJ)": {"lowest": {"moment_of_the_cell_muB": 2.0, "highest_filled_and_lowest_empty_level_on_the_mesh_from_the_vacuum_eV": [-3.51, -2.31]}, "clean slab": {"band_edges_from_the_vacuum_on_a_2x2_mesh_through_Gamma_eV": [-4.75, -3.05]}}, "lone_adatom": {"in_r²SCAN+rVV10": {"each_atom's_nearest_in_the_slab_ang": ["Si 2.11, Si 2.21, Si 2.27, Si 2.28, Si 2.28, Si 2.39"], "heights_over_the_clean_slab's_highest_atom_but_H_ang": [-2.1], "largest_move_of_a_slab_atom_but_H_ang": 0.41, "bader_charge_e": -0.72, "atoms'_Hirshfeld_moments_muB": [0.5], "moment_of_the_cell_muB": 1.0, "highest_filled_and_lowest_empty_level_on_the_mesh_from_the_vacuum_eV": [-4.04, -3.49]}}, "free_atom's_unpaired_electrons": {"r²SCAN+rVV10": 3.0, "PBEsol": 3.0, "rev-vdW-DF2": 3.0, "HSE06+D3(BJ)": 3.0}, "bulk_metal_cohesive_energy_eV": {"r²SCAN+rVV10": 4.89, "PBEsol": 5.82, "rev-vdW-DF2": 5.17}, "fcc_Co_over_the_hcp_that_is_the_reference_eV": {"r²SCAN+rVV10": -0.04, "PBEsol": 0.02, "rev-vdW-DF2": 0.02}, "clean_slab_in_r²SCAN+rVV10": {"band_edges_from_the_vacuum_on_a_2x2_mesh_through_Gamma_eV": [-4.46, -3.2]}, "notes_on_the_results": {"doubts": ["The lone adatom lies 2.1 Å below the slab's highest atom but H, and so in the surface or a hollow of it.", "An atom of the lowest cluster lies 2.1 Å below the slab's highest atom but H, and so in the surface or a hollow of it.", "Where a surface reacts, a wider search often finds a lower lone adatom, and this one has had none. So no binding of a lone adatom, or against one, is given.", "On the learned potentials, bonds of the slab parted under 100% of the clusters of four that were let down on it. Such structures are many, so a lower one may well have been missed, for the lone adatom too.", "The program questioned the state or energy of the lowest cluster in HSE06+D3(BJ) (dispersion_reference_change)."]}, "run_times": ["relaxations with a learned potential, and not DFT, 3 runs (89 to 90 atoms): 11 to 15 s each on one shared H100.", "search for a cluster's structures on the learned potential PET-MAD-S v1.6.0, 2 runs (89 to 90 atoms): 357 to 1,368 s each on 8 vCPUs (AMD EPYC, Intel Xeon).", "search for a cluster's structures on the learned potential PET-OMat-S v1.0.0, 2 runs (89 to 90 atoms): 377 to 884 s each on 8 vCPUs (Intel Xeon).", "r²SCAN+rVV10 points of a first look at a cluster, in the DFT code, 11 runs (89 to 90 atoms): 101 to 297 s each on 8 vCPUs (AMD EPYC, AMD EPYC 9755, Intel Xeon).", "r²SCAN+rVV10 points of a first look at a cluster (first steps chosen on PET-MAD-S v1.6.0, corrected to them), in the DFT code, 3 runs (89 to 90 atoms): 110 to 120 s each on 8 vCPUs (AMD EPYC 9755, Intel Xeon).", "r²SCAN+rVV10 points of a first look at a cluster (first steps chosen on PET-OMat-S v1.0.0, corrected to them), in the DFT code, 2 runs (89 to 90 atoms): 144 to 262 s each on 8 vCPUs (AMD EPYC 9755, Intel Xeon).", "r²SCAN+rVV10 points that relax a cluster (first steps chosen on PET-MAD-S v1.6.0, corrected to them), in the DFT code, 2 runs (89 to 90 atoms): 71 to 295 s each on 8 vCPUs (AMD EPYC 9755).", "r²SCAN+rVV10 points that relax a cluster, with the search for lower states (first steps chosen on PET-MAD-S v1.6.0, corrected to them), in the DFT code, 2 runs (89 to 90 atoms): 281 to 332 s each on 16 vCPUs (AMD EPYC, Intel Xeon 6975P-C).", "PBEsol points that relax a cluster, with the search for lower states (first steps chosen on PET-MAD-S v1.6.0, corrected to them), in the DFT code, 2 runs (89 to 90 atoms): 113 to 220 s each on 16 vCPUs (AMD EPYC).", "rev-vdW-DF2 points that relax a cluster, with the search for lower states (first steps chosen on PET-MAD-S v1.6.0, corrected to them), in the DFT code, 2 runs (89 to 90 atoms): 1,152 to 1,542 s each on 16 vCPUs (AMD EPYC 9755, Intel Xeon).", "HSE06+D3(BJ) single point of a cluster on its slab, with the search for lower states, in the DFT code, 2 runs (89 to 90 atoms): 873 to 970 s each on 32 vCPUs (AMD EPYC).", "r²SCAN+rVV10 single points of a cluster lifted off its slab, with the search for lower states, in the DFT code (2 atoms): 906 s on 8 vCPUs (AMD EPYC 9755).", "r²SCAN+rVV10 relaxation of a clean slab (88 atoms): 155 s on 16 vCPUs (Intel Xeon 6975P-C).", "test of whether clusters break a slab's bonds, on the learned potential PET-MAD-S v1.6.0 (92 atoms): 445 s on 4 vCPUs (AMD EPYC).", "test of whether clusters break a slab's bonds, on the learned potential PET-OMat-S v1.0.0 (92 atoms): 367 s on 4 vCPUs (AMD EPYC).", "drawing of a cluster's random starts, 5 runs (89 to 91 atoms): 2 to 3 s each on 4 vCPUs (AMD EPYC).", "PBEsol relaxation of a clean slab, 2 runs (88 atoms): 48 to 121 s each on 16 vCPUs (AMD EPYC 9755, Intel Xeon).", "rev-vdW-DF2 relaxation of a clean slab, 2 runs (88 atoms): 74 to 239 s each on 16 vCPUs (AMD EPYC, AMD EPYC 9755).", "rev-vdW-DF2 points that relax a cluster, with the search for lower states, in the DFT code, 2 runs (89 atoms): 548 to 827 s each on 16 vCPUs (AMD EPYC, Intel Xeon).", "r²SCAN+rVV10 single point of a clean slab, with the search for lower states, in the DFT code (88 atoms): 118 s on 16 vCPUs (Intel Xeon).", "r²SCAN+rVV10 states of a free atom in the DFT code (1 atoms): 152 s on 8 vCPUs (AMD EPYC).", "r²SCAN+rVV10 relaxation of a bulk metal in the DFT code, 2 runs (1 to 2 atoms): 13 to 14 s each on 8 vCPUs (AMD EPYC).", "r²SCAN+rVV10 single point of a clean slab, for its band edges, in the DFT code (88 atoms): 7 s on 32 vCPUs (AMD EPYC).", "PBEsol single point of a clean slab, with the search for lower states, in the DFT code (88 atoms): 71 s on 16 vCPUs (Intel Xeon).", "PBEsol states of a free atom in the DFT code (1 atoms): 52 s on 8 vCPUs (AMD EPYC).", "PBEsol relaxation of a bulk metal in the DFT code, 2 runs (1 to 2 atoms): 7 to 13 s each on 8 vCPUs (AMD EPYC).", "rev-vdW-DF2 single point of a clean slab, with the search for lower states, in the DFT code (88 atoms): 260 s on 16 vCPUs (Intel Xeon).", "rev-vdW-DF2 states of a free atom in the DFT code (1 atoms): 67 s on 8 vCPUs (AMD EPYC).", "rev-vdW-DF2 relaxation of a bulk metal in the DFT code, 2 runs (1 to 2 atoms): 10 to 15 s each on 8 vCPUs (AMD EPYC).", "HSE06+D3(BJ) single point of a clean slab, with the search for lower states, in the DFT code (88 atoms): 772 s on 32 vCPUs (AMD EPYC 9755).", "HSE06+D3(BJ) states of a free atom in the DFT code (1 atoms): 136 s on 8 vCPUs (AMD EPYC).", "HSE06+D3(BJ) single point of a clean slab, for its band edges, in the DFT code (88 atoms): 43 s on 32 vCPUs (AMD EPYC 9755)."]}